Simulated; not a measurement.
{"material": "P6₃mc CdSe(0001)A on R-3c Ga₂O₃(0001)", "family": "junctions of semiconductors and insulators", "design": {"substrate": "Ga2O3 R-3c", "film": "CdSe", "fit": 1}, "method": "One abrupt interface between two stoichiometric slabs in vacuum, at 0 K, with the film strained to the substrate. Indices are on the axes of each space group's standard setting. Each crystal was relaxed beforehand in r²SCAN+rVV10 in VASP. The learned potential PET-MAD ranked its faces and endings, and with D3 chose the arrangement, and but for magnetic metals and some other magnets set the film's thinning and inner displacements and each slab's far face, which DFT holds as they are. r²SCAN+rVV10 in our DFT code (PAW, 480 eV, dipole correction) relaxed up to 6 Å on each side of the interface, and the same atoms of each slab alone, for up to three pairs of endings. The values are those of the pair with the highest work of separation less the cost of its two cuts, which is the potential's less what the bare slabs gain in DFT. Band edges are those of the unstrained bulk crystals in HSE06, plus any spin–orbit shift from r²SCAN in VASP, lined up by the atoms' potentials in each slab's middle, and followed to the interface along any field there.", "check_against_measurements": {"summary": "The valence offsets were compared with published measurements on 103 pairs, whatever face was measured, and the conduction offsets on 40, many of them derived from measured gaps. They were 0.91 and 0.93 eV off (root mean square). Half of the valence offsets were within 0.38 eV, but 19 missed by over 1 eV, and the worst by 3.9 eV. Sorted afterwards, those with a face that is said to be made neutral by a partly filled plane, or with a warning of a field, did no better than predicting no change, and those with a gap of over 6 eV were about 1.2 eV off. The work and the dipole are unchecked. About a fifth of the library was added after this comparison: most of its magnets, ordered alloys and semimetals, every crystal of over 24 atoms, and those with Pr, Nd or a noble gas.", "properties": {"valence offset": {"bar": "missed, with a mean error in a change of 0.92 eV, against a bar of 0.35 and 1.76 for predicting no change", "least_change_taken_as_resolved": "0.95 eV"}, "conduction offset": {"bar": "missed, with a mean error in a change of 0.70 eV, against a bar of 0.35 and 1.42 for predicting no change", "least_change_taken_as_resolved": "0.95 eV"}}}, "known_limit": "Our DFT code often warns that a k-mesh, which is shifted off Γ, lacks the crystal's symmetry. For 107 bulk crystals with that warning, the HSE06 gaps were within 0.1 eV of VASP's. Its effect on the slabs is untested.", "warnings": ["Nothing tests how far the two crystals would react in time, or whether this interface could be grown. Other faces, endings or oxygen contents can give very different values."], "caution": "Some of these results are doubtful; see the notes after them.", "substrate": {"formula": "Ga2O3", "space_group": "R-3c", "lattice_lengths_A": [4.985, 4.985, 13.421], "face": "(0001)", "cells_in_the_ending": 1, "outer_planes_before_relaxing": "Ga, O₃ at 0.8 Å, Ga at 1.6 Å, Ga at 2.2 Å", "on_the_relaxed_bare_face": "each element's outermost atom lies at a depth of 0.0 Å for Ga and 0.1 Å for O", "hse06_gap_eV": 4.63, "r2scan_rvv10_gap_without_spin_orbit_coupling_eV": 3.53, "spin_orbit_coupling_included": true, "bare_ionisation_energy_eV": 7.95, "bare_electron_affinity_eV": 3.32}, "film": {"formula": "CdSe", "space_group": "P6_3mc", "lattice_lengths_A": [4.328, 4.328, 7.049], "face": "(0001)A", "cells_in_the_ending": 4, "outer_planes_before_relaxing": "Cd₃, Se₄ at 0.9 Å", "on_the_relaxed_bare_face": "each element's outermost atom lies at a depth of 0.0 Å for Se and 0.0 Å for Cd", "note": "The lattice lengths are the unstrained crystal's, and the bare levels the strained film's.", "hse06_gap_eV": 1.46, "r2scan_rvv10_gap_without_spin_orbit_coupling_eV": 1.08, "spin_orbit_coupling_included": true, "bare_ionisation_energy_eV": 5.73, "bare_electron_affinity_eV": 4.27}, "fit": "4 cells of CdSe(0001)A on 3 of Ga₂O₃(0001), with [2-1-10] along [10-10], in 64.6 Å² and 176 atoms; the film is strained by −0.2% and −0.2% in the plane and +0.3% along its normal", "values": {"valence_offset_eV": 1.77, "conduction_offset_eV": -1.4, "work_of_separation_J_per_m2": 1.01, "shortest_distance_across_A": 2.34, "interface_dipole_eV": -0.45, "alignment": "straddling (type I), with the lower conduction edge in CdSe and the higher valence edge in CdSe"}, "standard_errors": {}, "definitions": {"valence_offset_eV": "The film's valence edge less the substrate's.", "conduction_offset_eV": "The film's conduction edge less the substrate's.", "work_of_separation_J_per_m2": "The energy to part the interface into two relaxed slabs, with the film still strained.", "shortest_distance_across_A": "The shortest distance between an atom of the substrate and one of the film.", "interface_dipole_eV": "How far joining raises the film's levels against the substrate's, from where a common vacuum level puts them."}, "search": ["the learned potential PET-MAD, with D3's dispersion, relaxed 32 placings of 2 pairs of endings, and has a work of separation of 0.98 J/m² for this one", "Ga₂O₃ ends, before relaxing and in one cell of its face, in Ga, O₃ at 0.8 Å, Ga at 1.6 Å, Ga at 2.2 Å", "CdSe(0001)A is made neutral by a partly filled outer plane, and ends, before relaxing and in 4 cells of its face, in Cd₃, Se₄ at 0.9 Å"], "other_endings": ["in the same DFT with CdSe ending in Se, Cd₄ at 2.7 Å, which ranks 0.90 J/m² behind: valence offset +0.53 eV, conduction offset −2.65 eV, dipole −1.22 eV and work of separation 0.39 J/m², with a bare ionisation energy of 6.20 eV for CdSe and Se–Ga nearest across (its joined cell's furthest atom, of Se, moved 2.70 Å; less sure, for a field in a slab, a rearranged joined cell and a rearranged bare slab)"], "bonding": "shortest distance across 2.34 Å (Cd–O, the film's atom first); contacts within 1.17 times their covalent radii and 0.7 Å of both atoms' shortest: Cd–O 6.2 per nm² at 2.34–2.43 Å, Se–Ga 4.6 per nm² at 2.45–2.46 Å, Cd–Ga 1.5 per nm² at 3.03 Å", "structure": {"cell_A": [[0.0, 8.635, 0.0], [-7.478, -4.318, 0.0], [0.0, 0.0, 53.76]], "symbols": "Ga O O O Ga Ga O O O Ga Ga O O O Ga Ga O O O Ga Ga O O O Ga Ga O O O Ga Ga O O O Ga Ga O O O Ga Ga O O O Ga Ga O O O Ga Ga O O O Ga Ga O O O Ga Ga O O O Ga Ga O O O Ga Ga O O O Ga Ga O O O Ga Ga O O O Ga Ga O O O Ga Ga O O O Ga Ga O O O Ga Ga O O O Ga Ga O O O Ga Ga O O O Ga Ga O O O Ga Cd Se Se Se Se Cd Cd Cd Cd Se Se Se Se Cd Cd Cd Cd Se Se Se Se Cd Cd Cd Cd Se Se Se Se Cd Cd Cd Cd Se Se Se Se Cd Cd Cd Cd Se Se Se Se Cd Cd Cd Cd Se Se Se Se Cd Cd Cd", "substrate_atoms": 120, "positions_from_the_learned_potential_A": [[-4.99, 2.88, 6.51], [-3.22, 2.94, 6.65], [-5.92, 4.38, 6.65], [-0.83, 1.32, 6.65], [-2.49, 1.44, 7.54], [-2.49, 4.32, 7.89], [-1.73, 2.78, 8.89], [-4.03, 1.43, 8.89], [-1.72, 0.11, 8.89], [-4.99, 2.88, 9.74], [-2.49, 1.44, 10.31], [-5.74, 1.57, 11.14], [-3.47, 2.88, 11.14], [-5.74, 4.19, 11.14], [-2.49, 4.32, 11.96], [-4.99, 2.88, 12.55], [-4.23, 1.31, 13.37], [-4.01, 4.32, 13.37], [-1.74, 3.01, 13.37], [-2.49, 1.44, 14.2], [-2.49, 4.32, 14.79], [-3.25, 0.13, 15.61], [-0.98, 1.44, 15.61], [-3.25, 2.75, 15.61], [-4.99, 2.88, 16.44], [-2.49, 1.44, 17.02], [-4.23, 4.19, 17.86], [-6.5, 2.89, 17.85], [-4.23, 1.58, 17.84], [-2.49, 4.31, 18.68], [-4.98, 2.89, 19.26], [-3.24, 3.01, 20.09], [-5.96, 4.32, 20.13], [-0.77, 1.31, 20.14], [-2.49, 1.43, 20.99], [-2.5, 4.33, 21.47], [-1.75, 2.79, 22.36], [-4.0, 1.37, 22.19], [-1.71, 0.07, 22.42], [-4.87, 2.82, 22.84], [-0.0, 2.88, 6.51], [-5.71, -1.38, 6.65], [-0.94, 4.38, 6.65], [-3.32, 5.63, 6.65], [-4.99, 5.76, 7.54], [-4.99, 0.0, 7.89], [-4.22, -1.54, 8.89], [-6.53, -2.88, 8.89], [-4.21, 4.42, 8.89], [-0.0, 2.88, 9.74], [-4.99, -2.88, 10.31], [-0.76, 1.57, 11.14], [-5.97, -1.44, 11.14], [-0.76, 4.19, 11.14], [-4.99, -0.0, 11.96], [-0.0, 2.88, 12.55], [-6.72, -3.01, 13.37], [-6.5, -0.0, 13.37], [-4.23, -1.31, 13.37], [-4.99, 5.76, 14.2], [-4.99, -0.0, 14.79], [-5.74, 4.45, 15.61], [-3.47, 5.76, 15.61], [-5.74, -1.57, 15.61], [-0.0, 2.88, 16.44], [-4.99, 5.76, 17.02], [-6.73, -0.13, 17.84], [-1.51, 2.88, 17.86], [-6.73, -2.76, 17.86], [-4.98, 0.0, 18.62], [-0.01, 2.87, 19.25], [-5.76, -1.34, 20.07], [-0.96, 4.32, 20.11], [-3.26, 5.64, 20.12], [-4.99, -2.88, 21.02], [-4.97, 0.0, 21.36], [-4.32, -1.51, 22.28], [-6.57, -2.89, 22.37], [-4.18, 4.45, 22.38], [-7.46, -1.32, 22.77], [-2.49, 7.2, 6.51], [-0.73, 7.26, 6.65], [-3.43, 0.06, 6.65], [-5.82, 1.32, 6.65], [-0.0, 5.76, 7.54], [-0.0, 0.0, 7.89], [-6.71, 2.78, 8.89], [-1.54, 5.75, 8.89], [-6.7, 0.11, 8.89], [-2.49, -1.44, 9.74], [-0.0, 5.76, 10.31], [-3.25, 5.89, 11.14], [-0.98, 7.2, 11.14], [-3.25, -0.13, 11.14], [-0.0, 8.64, 11.96], [-2.49, 7.2, 12.55], [-1.74, 5.63, 13.37], [-1.51, -0.0, 13.37], [-6.72, 3.01, 13.37], [-0.0, 5.76, 14.2], [-0.0, 8.64, 14.79], [-0.76, 4.45, 15.61], [-5.97, 1.44, 15.61], [-0.76, 7.07, 15.61], [-2.49, 7.2, 16.44], [-0.0, 5.76, 17.02], [-1.73, -0.13, 17.85], [-4.0, -1.44, 17.84], [-1.73, 5.88, 17.87], [-7.48, 4.32, 18.68], [-2.49, 7.19, 19.25], [-0.76, 7.32, 20.13], [-3.44, 0.0, 20.04], [-5.76, 1.33, 20.03], [-7.46, 1.45, 20.99], [-0.01, 8.62, 21.5], [-6.67, 2.8, 22.38], [-1.53, 5.73, 22.37], [-6.64, 0.2, 22.26], [-2.61, -1.48, 22.88], [-6.42, -1.73, 47.25], [-3.9, 2.57, 46.45], [-4.02, -1.75, 46.24], [-0.12, 0.5, 46.24], [-0.12, 4.65, 46.19], [-5.04, 0.58, 45.24], [-5.06, 4.55, 45.25], [-1.43, 6.9, 45.52], [-1.62, 2.56, 45.23], [-5.14, 0.42, 42.62], [-5.15, 4.72, 42.62], [-1.41, 6.89, 42.81], [-1.42, 2.57, 42.61], [-3.9, 2.57, 41.8], [-3.9, -1.75, 41.8], [-0.16, 0.41, 41.8], [-0.16, 4.73, 41.8], [-3.9, 2.57, 39.15], [-3.9, -1.75, 39.15], [-0.17, 0.41, 39.15], [-0.17, 4.73, 39.15], [-5.15, 0.41, 38.26], [-5.15, 4.73, 38.26], [-1.41, 6.89, 38.26], [-1.41, 2.57, 38.26], [-5.15, 0.41, 35.61], [-5.15, 4.73, 35.61], [-1.41, 6.89, 35.61], [-1.41, 2.57, 35.61], [-3.9, 2.57, 34.73], [-3.9, -1.75, 34.73], [-0.16, 0.41, 34.73], [-0.16, 4.73, 34.73], [-3.9, 2.57, 32.08], [-3.9, -1.75, 32.08], [-0.17, 0.41, 32.08], [-0.17, 4.73, 32.08], [-5.15, 0.41, 31.2], [-5.15, 4.73, 31.2], [-1.41, 6.89, 31.2], [-1.41, 2.57, 31.2], [-5.16, 0.57, 28.54], [-5.1, 5.02, 28.56], [-1.37, 6.8, 28.59], [-1.56, 2.45, 28.55], [-4.03, 2.87, 27.57], [-3.81, -1.43, 27.55], [-0.11, 0.33, 27.78], [-0.19, 4.55, 27.82], [-4.39, 2.02, 25.12], [-3.0, 6.35, 25.18], [-7.42, 4.13, 25.23], [-7.4, -0.94, 25.2], [-5.32, -3.05, 24.33], [-0.01, 5.88, 24.25], [-1.99, 1.38, 24.36]], "relaxed_positions_A": [[-4.99, 2.88, 6.51], [-3.22, 2.94, 6.65], [-5.92, 4.38, 6.65], [-0.83, 1.32, 6.65], [-2.49, 1.44, 7.54], [-2.49, 4.32, 7.89], [-1.73, 2.78, 8.89], [-4.03, 1.43, 8.89], [-1.72, 0.11, 8.89], [-4.99, 2.88, 9.74], [-2.49, 1.44, 10.31], [-5.74, 1.57, 11.14], [-3.47, 2.88, 11.14], [-5.74, 4.19, 11.14], [-2.49, 4.32, 11.96], [-4.99, 2.88, 12.55], [-4.23, 1.31, 13.37], [-4.01, 4.32, 13.37], [-1.74, 3.01, 13.37], [-2.49, 1.44, 14.2], [-2.49, 4.32, 14.79], [-3.25, 0.13, 15.61], [-0.98, 1.44, 15.61], [-3.25, 2.75, 15.61], [-4.99, 2.88, 16.44], [-2.49, 1.44, 17.02], [-4.23, 4.19, 17.85], [-6.5, 2.89, 17.84], [-4.23, 1.57, 17.83], [-2.49, 4.31, 18.68], [-4.98, 2.89, 19.26], [-3.24, 3.01, 20.08], [-5.96, 4.33, 20.11], [-0.77, 1.31, 20.12], [-2.49, 1.44, 20.99], [-2.5, 4.33, 21.46], [-1.75, 2.8, 22.34], [-4.01, 1.38, 22.17], [-1.71, 0.07, 22.39], [-4.88, 2.82, 22.85], [-0.0, 2.88, 6.51], [-5.71, -1.38, 6.65], [-0.94, 4.38, 6.65], [-3.32, 5.63, 6.65], [-4.99, 5.76, 7.54], [-4.99, 0.0, 7.89], [-4.22, -1.54, 8.89], [-6.53, -2.88, 8.89], [-4.21, 4.42, 8.89], [-0.0, 2.88, 9.74], [-4.99, -2.88, 10.31], [-0.76, 1.57, 11.14], [-5.97, -1.44, 11.14], [-0.76, 4.19, 11.14], [-4.99, 0.0, 11.96], [0.0, 2.88, 12.55], [-6.72, -3.01, 13.37], [-6.5, 0.0, 13.37], [-4.23, -1.31, 13.37], [-4.99, 5.76, 14.2], [-4.99, 0.0, 14.79], [-5.74, 4.45, 15.61], [-3.47, 5.76, 15.61], [-5.74, -1.57, 15.61], [0.0, 2.88, 16.44], [-4.99, 5.76, 17.02], [-6.72, -0.13, 17.83], [-1.51, 2.88, 17.85], [-6.73, -2.76, 17.85], [-4.98, 0.0, 18.62], [-0.01, 2.88, 19.25], [-5.75, -1.34, 20.05], [-0.97, 4.33, 20.1], [-3.26, 5.64, 20.1], [-4.99, -2.87, 21.01], [-4.98, 0.01, 21.36], [-4.32, -1.51, 22.26], [-6.57, -2.88, 22.35], [-4.19, 4.44, 22.36], [-7.46, -1.32, 22.78], [-2.49, 7.2, 6.51], [-0.73, 7.26, 6.65], [-3.43, 0.06, 6.65], [-5.82, 1.32, 6.65], [-0.0, 5.76, 7.54], [-0.0, 0.0, 7.89], [-6.71, 2.78, 8.89], [-1.54, 5.75, 8.89], [-6.7, 0.11, 8.89], [-2.49, -1.44, 9.74], [-0.0, 5.76, 10.31], [-3.25, 5.89, 11.14], [-0.98, 7.2, 11.14], [-3.25, -0.13, 11.14], [0.0, 8.64, 11.96], [-2.49, 7.2, 12.55], [-1.74, 5.63, 13.37], [-1.51, 0.0, 13.37], [-6.72, 3.01, 13.37], [0.0, 5.76, 14.2], [0.0, 8.64, 14.79], [-0.76, 4.45, 15.61], [-5.97, 1.44, 15.61], [-0.76, 7.07, 15.61], [-2.49, 7.2, 16.44], [0.0, 5.76, 17.02], [-1.72, -0.13, 17.84], [-4.0, -1.44, 17.83], [-1.74, 5.88, 17.86], [-7.48, 4.32, 18.67], [-2.49, 7.19, 19.25], [-0.75, 7.32, 20.11], [-3.44, 0.01, 20.03], [-5.77, 1.33, 20.02], [-7.46, 1.45, 20.98], [-0.01, 8.62, 21.49], [-6.67, 2.8, 22.36], [-1.53, 5.74, 22.35], [-6.64, 0.2, 22.25], [-2.61, -1.48, 22.88], [-6.41, -1.75, 47.26], [-3.89, 2.55, 46.46], [-4.01, -1.77, 46.25], [-0.11, 0.47, 46.25], [-0.11, 4.63, 46.2], [-5.03, 0.56, 45.25], [-5.05, 4.53, 45.26], [-1.42, 6.88, 45.53], [-1.61, 2.54, 45.24], [-5.14, 0.4, 42.63], [-5.14, 4.7, 42.63], [-1.4, 6.87, 42.82], [-1.41, 2.55, 42.62], [-3.9, 2.55, 41.81], [-3.9, -1.77, 41.81], [-0.16, 0.39, 41.81], [-0.16, 4.71, 41.81], [-3.9, 2.55, 39.16], [-3.9, -1.77, 39.16], [-0.16, 0.39, 39.16], [-0.16, 4.71, 39.16], [-5.14, 0.39, 38.27], [-5.14, 4.71, 38.27], [-1.4, 6.87, 38.27], [-1.4, 2.55, 38.27], [-5.14, 0.39, 35.62], [-5.14, 4.71, 35.62], [-1.4, 6.87, 35.62], [-1.4, 2.55, 35.62], [-3.9, 2.55, 34.74], [-3.9, -1.77, 34.74], [-0.16, 0.39, 34.74], [-0.16, 4.71, 34.74], [-3.9, 2.55, 32.09], [-3.9, -1.77, 32.09], [-0.16, 0.39, 32.09], [-0.16, 4.71, 32.09], [-5.14, 0.39, 31.21], [-5.14, 4.71, 31.21], [-1.4, 6.87, 31.21], [-1.4, 2.55, 31.21], [-5.15, 0.52, 28.54], [-5.1, 4.99, 28.57], [-1.34, 6.76, 28.6], [-1.57, 2.43, 28.56], [-4.05, 2.82, 27.6], [-3.78, -1.48, 27.6], [-0.12, 0.33, 27.78], [-0.18, 4.51, 27.8], [-4.41, 2.02, 25.12], [-3.01, 6.38, 25.18], [-7.44, 4.15, 25.22], [-7.42, -0.91, 25.19], [-5.32, -3.06, 24.32], [-0.02, 5.9, 24.24], [-2.02, 1.38, 24.34]], "largest_force_eV_per_A": 0.062}, "notes_on_the_results": {"warnings": ["The slab of CdSe carries a field, by which its levels are put 0.15 eV higher at the interface than in its middle. The values are less sure for that.", "CdSe's bare levels, and so the dipole, are those of its partly filled plane, and may be far from a real surface's. So may the line-up, where the crystals hardly bond.", "The joined cell has rearranged, moving an atom of Cd in CdSe by 1.7 Å, and another search could end elsewhere."]}, "run_times": ["structure search with the learned potential PET-MAD and D3 (176 atoms): 394 s on 16 vCPUs (Intel Xeon).", "r²SCAN+rVV10 potentials and edges of a bulk crystal in our DFT code, 2 runs (4 to 10 atoms): 5 to 6 s each on 16 vCPUs (AMD EPYC).", "HSE06 band edges of a bulk crystal in our DFT code, 2 runs (4 to 10 atoms): 7 to 26 s each on 16 vCPUs (AMD EPYC, Intel Xeon).", "r²SCAN+rVV10 relaxation of a slab in our DFT code, 5 runs (56 to 176 atoms): 69 to 689 s each on 16 vCPUs (Intel Xeon).", "r²SCAN+rVV10 single point of a slab in our DFT code, 4 runs (56 to 176 atoms): 140 to 461 s each on 16 vCPUs (AMD EPYC, Intel Xeon).", "r²SCAN+rVV10 single point of a slab in our DFT code (176 atoms): 330 s on 60 vCPUs (Intel Xeon)."]}